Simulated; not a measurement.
{"material": "P6₃/mmc GaS(0001) on Pnnm FeP₂(010)", "family": "junctions of semiconductors and insulators", "design": {"substrate": "FeP2", "film": "GaS", "fit": 1}, "method": "One abrupt interface between two stoichiometric slabs in vacuum, at 0 K, with the film strained to the substrate. Indices are on the axes of each space group's standard setting. Each crystal was relaxed beforehand in r²SCAN+rVV10 in VASP. The learned potential PET-MAD ranked its faces and endings, and with D3 chose the arrangement, and but for magnetic metals and some other magnets set the film's thinning and inner displacements and each slab's far face, which DFT holds as they are. r²SCAN+rVV10 in our DFT code (PAW, 480 eV, dipole correction) relaxed up to 6 Å on each side of the interface, and the same atoms of each slab alone, for up to three pairs of endings. The values are those of the pair with the highest work of separation less the cost of its two cuts, which is the potential's less what the bare slabs gain in DFT. Band edges are those of the unstrained bulk crystals in HSE06, plus any spin–orbit shift from r²SCAN in VASP, lined up by the atoms' potentials in each slab's middle, and followed to the interface along any field there.", "check_against_measurements": {"summary": "The valence offsets were compared with published measurements on 103 pairs, whatever face was measured, and the conduction offsets on 40, many of them derived from measured gaps. They were 0.91 and 0.93 eV off (root mean square). Half of the valence offsets were within 0.38 eV, but 19 missed by over 1 eV, and the worst by 3.9 eV. Sorted afterwards, those with a face that is said to be made neutral by a partly filled plane, or with a warning of a field, did no better than predicting no change, and those with a gap of over 6 eV were about 1.2 eV off. The work and the dipole are unchecked. About a fifth of the library was added after this comparison: most of its magnets, ordered alloys and semimetals, every crystal of over 24 atoms, and those with Pr, Nd or a noble gas.", "properties": {"valence offset": {"bar": "missed, with a mean error in a change of 0.92 eV, against a bar of 0.35 and 1.76 for predicting no change", "least_change_taken_as_resolved": "0.95 eV"}, "conduction offset": {"bar": "missed, with a mean error in a change of 0.70 eV, against a bar of 0.35 and 1.42 for predicting no change", "least_change_taken_as_resolved": "0.95 eV"}}}, "warnings": ["Nothing tests how far the two crystals would react in time, or whether this interface could be grown. Other faces, endings or oxygen contents can give very different values."], "caution": "Some of these results are doubtful; see the notes after them.", "substrate": {"formula": "FeP2", "space_group": "Pnnm", "lattice_lengths_A": [4.918, 5.621, 2.711], "face": "(010)", "cells_in_the_ending": 1, "outer_planes_before_relaxing": "P, Fe at 0.7 Å, P at 1.5 Å, P at 2.8 Å", "on_the_relaxed_bare_face": "each element's outermost atom lies at a depth of 0.0 Å for P and 0.9 Å for Fe", "hse06_gap_eV": 1.61, "r2scan_rvv10_gap_without_spin_orbit_coupling_eV": 0.68, "spin_orbit_coupling_included": false, "bare_ionisation_energy_eV": 6.49, "bare_electron_affinity_eV": 4.88}, "film": {"formula": "GaS", "space_group": "P6_3/mmc", "lattice_lengths_A": [3.578, 3.578, 15.471], "face": "(0001)", "cells_in_the_ending": 1, "outer_planes_before_relaxing": "S, Ga at 1.1 Å", "on_the_relaxed_bare_face": "each element's outermost atom lies at a depth of 0.0 Å for S and 1.0 Å for Ga", "note": "The lattice lengths are the unstrained crystal's, and the bare levels the strained film's.", "hse06_gap_eV": 2.28, "r2scan_rvv10_gap_without_spin_orbit_coupling_eV": 1.82, "spin_orbit_coupling_included": true, "bare_ionisation_energy_eV": 6.08, "bare_electron_affinity_eV": 3.8}, "fit": "7 cells of GaS(0001) on 6 of FeP₂(010), with [1-540] along [103], in 80.0 Å² and 228 atoms; the film is strained by +3.9% and −0.8% in the plane and −0.7% along its normal", "values": {"valence_offset_eV": 0.31, "conduction_offset_eV": 0.98, "work_of_separation_J_per_m2": 0.26, "shortest_distance_across_A": 3.35, "interface_dipole_eV": -0.1, "alignment": "staggered (type II), with the lower conduction edge in FeP₂ and the higher valence edge in GaS"}, "standard_errors": {}, "definitions": {"valence_offset_eV": "The film's valence edge less the substrate's.", "conduction_offset_eV": "The film's conduction edge less the substrate's.", "work_of_separation_J_per_m2": "The energy to part the interface into two relaxed slabs, with the film still strained.", "shortest_distance_across_A": "The shortest distance between an atom of the substrate and one of the film.", "interface_dipole_eV": "How far joining raises the film's levels against the substrate's, from where a common vacuum level puts them."}, "search": ["the learned potential PET-MAD, with D3's dispersion, relaxed 32 placings, and has a work of separation of 0.28 J/m² for this one", "FeP₂ ends, before relaxing and in one cell of its face, in P, Fe at 0.7 Å, P at 1.5 Å, P at 2.8 Å", "GaS ends, before relaxing and in one cell of its face, in S, Ga at 1.1 Å"], "other_endings": [], "bonding": "shortest distance across 3.35 Å (S–P, the film's atom first); contacts within 1.17 times their covalent radii and 0.7 Å of both atoms' shortest: none", "structure": {"cell_A": [[8.132, 4.918, 0.0], [-8.132, 4.918, 0.0], [0.0, 0.0, 57.6]], "symbols": "P Fe P P Fe P P Fe P P Fe P P Fe P P Fe P P Fe P P Fe P P Fe P P Fe P P Fe P P Fe P P Fe P P Fe P P Fe P P Fe P P Fe P P Fe P P Fe P P Fe P P Fe P P Fe P P Fe P P Fe P P Fe P P Fe P P Fe P P Fe P P Fe P P Fe P P Fe P P Fe P P Fe P P Fe P P Fe P P Fe P P Fe P P Fe P P Fe P P Fe P P Fe P P Fe P P Fe P P Fe P P Fe P P Fe P P Fe P P Fe P S Ga Ga S S Ga Ga S S Ga Ga S S Ga Ga S S Ga Ga S S Ga Ga S S Ga Ga S S Ga Ga S S Ga Ga S S Ga Ga S S Ga Ga S S Ga Ga S S Ga Ga S S Ga Ga S S Ga Ga S S Ga Ga S S Ga Ga S S Ga Ga S S Ga Ga S S Ga Ga S S Ga Ga S", "substrate_atoms": 144, "positions_from_the_learned_potential_A": [[2.71, 4.11, 6.77], [4.07, 2.54, 7.6], [-5.42, 5.82, 8.22], [4.07, 3.31, 9.59], [-5.42, 4.92, 10.3], [-4.07, 6.52, 11.03], [2.71, 4.08, 12.36], [-4.07, 7.38, 13.09], [-5.42, 5.76, 13.83], [4.07, 3.3, 15.17], [-5.42, 4.92, 15.9], [-4.07, 6.54, 16.64], [2.71, 4.08, 17.98], [-4.07, 7.38, 18.71], [-5.42, 5.76, 19.45], [4.07, 3.3, 20.79], [-5.42, 4.92, 21.52], [-4.07, 6.54, 22.26], [2.71, 4.06, 23.58], [-4.06, 7.38, 24.32], [-5.42, 5.77, 25.03], [4.07, 3.34, 26.4], [-5.42, 5.01, 27.01], [-4.06, 6.58, 27.87], [5.42, 4.11, 6.77], [-1.36, 7.46, 7.6], [-2.71, 5.82, 8.22], [-1.36, 8.23, 9.59], [-2.71, 4.92, 10.3], [-1.35, 6.52, 11.03], [5.42, 4.08, 12.36], [-1.36, 7.38, 13.09], [-2.71, 5.76, 13.83], [-1.36, 8.22, 15.17], [-2.71, 4.92, 15.9], [-1.36, 6.54, 16.64], [5.42, 4.08, 17.98], [-1.36, 7.38, 18.71], [-2.71, 5.76, 19.45], [-1.36, 8.22, 20.79], [-2.71, 4.92, 21.52], [-1.36, 6.54, 22.26], [5.42, 4.06, 23.58], [-1.35, 7.38, 24.32], [-2.71, 5.77, 25.02], [-1.36, 8.27, 26.4], [-2.71, 5.01, 27.01], [-1.35, 6.56, 27.84], [0.0, 4.11, 6.77], [1.35, 2.54, 7.6], [0.0, 0.9, 8.22], [1.36, 3.31, 9.59], [0.0, 0.01, 10.3], [1.36, 1.61, 11.03], [0.0, 4.08, 12.36], [1.36, 2.46, 13.09], [0.0, 0.84, 13.83], [1.36, 3.3, 15.17], [0.0, 0.0, 15.9], [1.36, 1.62, 16.64], [0.0, 4.08, 17.98], [1.36, 2.46, 18.71], [0.0, 0.84, 19.45], [1.36, 3.3, 20.79], [0.0, 0.0, 21.52], [1.36, 1.62, 22.26], [0.0, 4.06, 23.58], [1.36, 2.46, 24.32], [-0.0, 0.85, 25.03], [1.36, 3.34, 26.4], [-0.0, 0.09, 27.01], [1.35, 1.65, 27.86], [0.0, 9.02, 6.77], [1.35, 7.46, 7.6], [0.0, 5.82, 8.22], [1.36, 8.23, 9.59], [0.0, 4.92, 10.3], [1.36, 6.52, 11.03], [0.0, 9.0, 12.36], [1.36, 7.38, 13.09], [-0.0, 5.76, 13.83], [1.36, 8.22, 15.17], [0.0, 4.92, 15.9], [1.36, 6.54, 16.64], [0.0, 9.0, 17.98], [1.36, 7.38, 18.71], [-0.0, 5.76, 19.45], [1.36, 8.22, 20.79], [0.0, 4.92, 21.52], [1.36, 6.54, 22.26], [-0.0, 8.98, 23.58], [1.35, 7.38, 24.32], [0.0, 5.76, 25.02], [1.35, 8.3, 26.39], [0.0, 4.99, 27.0], [1.36, 6.55, 27.76], [-5.42, 4.11, 6.77], [-4.07, 2.54, 7.6], [2.71, 5.82, 8.22], [-4.07, 3.31, 9.59], [2.71, 4.92, 10.3], [4.07, 6.52, 11.03], [-5.42, 4.08, 12.36], [4.07, 7.38, 13.09], [2.71, 5.76, 13.83], [-4.07, 3.3, 15.17], [2.71, 4.92, 15.9], [4.07, 6.54, 16.64], [-5.42, 4.08, 17.98], [4.07, 7.38, 18.71], [2.71, 5.76, 19.45], [-4.07, 3.3, 20.79], [2.71, 4.92, 21.52], [4.07, 6.54, 22.26], [-5.42, 4.06, 23.58], [-4.07, 2.46, 24.31], [2.71, 5.77, 25.02], [-4.07, 3.37, 26.39], [2.72, 5.0, 27.01], [4.07, 6.57, 27.82], [-2.71, 4.11, 6.77], [-1.36, 2.54, 7.6], [5.42, 5.82, 8.22], [-1.36, 3.31, 9.59], [5.42, 4.92, 10.3], [-1.35, 1.61, 11.03], [-2.71, 4.08, 12.36], [-1.36, 2.46, 13.09], [5.42, 5.76, 13.83], [-1.36, 3.3, 15.17], [5.42, 4.92, 15.9], [-1.36, 1.62, 16.64], [-2.71, 4.08, 17.98], [-1.36, 2.46, 18.71], [5.42, 5.76, 19.45], [-1.36, 3.3, 20.79], [5.42, 4.92, 21.52], [-1.36, 1.62, 22.26], [-2.71, 4.06, 23.58], [-1.36, 2.46, 24.31], [5.42, 5.77, 25.02], [-1.36, 3.35, 26.4], [5.42, 5.0, 27.01], [-1.36, 1.66, 27.87], [-1.11, 4.03, 50.83], [-2.64, 5.45, 49.77], [-2.64, 5.45, 47.33], [-1.11, 4.03, 46.28], [-2.63, 5.47, 43.13], [-1.1, 4.04, 42.08], [-1.1, 4.04, 39.65], [-2.63, 5.47, 38.59], [-1.1, 4.03, 35.45], [-2.64, 5.45, 34.38], [-2.64, 5.45, 31.92], [-1.1, 4.03, 30.86], [-4.59, 4.73, 50.83], [2.01, 1.24, 49.77], [2.01, 1.24, 47.33], [-4.59, 4.73, 46.28], [2.02, 1.25, 43.13], [-4.58, 4.74, 42.08], [-4.58, 4.74, 39.65], [2.02, 1.25, 38.59], [-4.59, 4.73, 35.45], [2.01, 1.23, 34.38], [2.02, 1.24, 31.92], [-4.59, 4.71, 30.86], [4.7, 6.13, 50.83], [3.17, 7.56, 49.77], [3.17, 7.56, 47.33], [4.7, 6.13, 46.28], [3.18, 7.57, 43.13], [4.71, 6.15, 42.08], [4.71, 6.15, 39.65], [3.18, 7.57, 38.59], [4.71, 6.13, 35.45], [3.17, 7.56, 34.41], [3.17, 7.57, 31.97], [4.7, 6.12, 30.96], [0.06, 0.51, 50.83], [-1.48, 1.94, 49.77], [-1.48, 1.94, 47.33], [0.06, 0.51, 46.28], [-1.47, 1.95, 43.13], [0.07, 0.53, 42.08], [0.06, 0.53, 39.65], [-1.47, 1.95, 38.59], [0.06, 0.51, 35.45], [-1.47, 1.94, 34.39], [-1.47, 1.95, 31.94], [0.05, 0.49, 30.91], [1.22, 6.84, 50.83], [-0.32, 8.26, 49.77], [-0.31, 8.26, 47.33], [1.22, 6.84, 46.28], [-0.3, 8.28, 43.13], [1.23, 6.85, 42.08], [1.23, 6.85, 39.65], [-0.31, 8.28, 38.59], [1.22, 6.84, 35.45], [-0.31, 8.26, 34.42], [-0.33, 8.26, 31.98], [1.21, 6.84, 30.95], [2.38, 3.32, 50.83], [0.84, 4.75, 49.77], [0.85, 4.75, 47.33], [2.38, 3.32, 46.28], [0.86, 4.76, 43.13], [2.39, 3.34, 42.08], [2.39, 3.34, 39.65], [0.85, 4.76, 38.59], [2.38, 3.32, 35.45], [0.85, 4.75, 34.4], [0.84, 4.74, 31.95], [2.39, 3.34, 30.88], [-2.27, 7.54, 50.83], [4.33, 4.05, 49.77], [4.33, 4.05, 47.33], [-2.27, 7.54, 46.28], [4.34, 4.06, 43.13], [-2.26, 7.55, 42.08], [-2.26, 7.55, 39.65], [4.34, 4.06, 38.59], [-2.27, 7.54, 35.45], [4.33, 4.05, 34.41], [4.31, 4.04, 31.98], [-2.28, 7.56, 30.92]], "relaxed_positions_A": [[2.71, 4.11, 6.77], [4.07, 2.54, 7.6], [-5.42, 5.82, 8.22], [4.07, 3.31, 9.59], [-5.42, 4.92, 10.3], [-4.07, 6.52, 11.03], [2.71, 4.08, 12.36], [-4.07, 7.38, 13.09], [-5.42, 5.76, 13.83], [4.07, 3.3, 15.17], [-5.42, 4.92, 15.9], [-4.07, 6.54, 16.64], [2.71, 4.08, 17.98], [-4.07, 7.38, 18.71], [-5.42, 5.76, 19.45], [4.07, 3.3, 20.79], [-5.42, 4.92, 21.52], [-4.07, 6.54, 22.26], [2.71, 4.06, 23.6], [-4.07, 7.37, 24.33], [-5.42, 5.76, 25.06], [4.06, 3.28, 26.45], [-5.42, 4.97, 27.04], [-4.06, 6.53, 27.95], [5.42, 4.11, 6.77], [-1.36, 7.46, 7.6], [-2.71, 5.82, 8.22], [-1.36, 8.23, 9.59], [-2.71, 4.92, 10.3], [-1.35, 6.52, 11.03], [5.42, 4.08, 12.36], [-1.36, 7.38, 13.09], [-2.71, 5.76, 13.83], [-1.36, 8.22, 15.17], [-2.71, 4.92, 15.9], [-1.36, 6.54, 16.64], [5.42, 4.08, 17.98], [-1.36, 7.38, 18.71], [-2.71, 5.76, 19.45], [-1.36, 8.22, 20.79], [-2.71, 4.92, 21.52], [-1.36, 6.54, 22.26], [5.42, 4.07, 23.6], [-1.36, 7.37, 24.33], [-2.71, 5.76, 25.06], [-1.36, 8.21, 26.45], [-2.71, 4.97, 27.04], [-1.34, 6.51, 27.93], [0.0, 4.11, 6.77], [1.35, 2.54, 7.6], [0.0, 0.9, 8.22], [1.36, 3.31, 9.59], [0.0, 0.01, 10.3], [1.36, 1.61, 11.03], [0.0, 4.08, 12.36], [1.36, 2.46, 13.09], [0.0, 0.84, 13.83], [1.36, 3.3, 15.17], [0.0, 0.0, 15.9], [1.36, 1.62, 16.64], [0.0, 4.08, 17.98], [1.36, 2.46, 18.71], [0.0, 0.84, 19.45], [1.36, 3.3, 20.79], [0.0, 0.0, 21.52], [1.36, 1.62, 22.26], [0.0, 4.06, 23.6], [1.35, 2.45, 24.33], [-0.0, 0.84, 25.06], [1.36, 3.27, 26.44], [0.0, 0.05, 27.03], [1.34, 1.61, 27.95], [0.0, 9.02, 6.77], [1.35, 7.46, 7.6], [0.0, 5.82, 8.22], [1.36, 8.23, 9.59], [0.0, 4.92, 10.3], [1.36, 6.52, 11.03], [0.0, 9.0, 12.36], [1.36, 7.38, 13.09], [0.0, 5.76, 13.83], [1.36, 8.22, 15.17], [0.0, 4.92, 15.9], [1.36, 6.54, 16.64], [0.0, 9.0, 17.98], [1.36, 7.38, 18.71], [0.0, 5.76, 19.45], [1.36, 8.22, 20.79], [0.0, 4.92, 21.52], [1.36, 6.54, 22.26], [-0.0, 8.98, 23.6], [1.36, 7.37, 24.32], [0.0, 5.76, 25.06], [1.36, 8.21, 26.43], [0.01, 4.96, 27.02], [1.38, 6.52, 27.91], [-5.42, 4.11, 6.77], [-4.07, 2.54, 7.6], [2.71, 5.82, 8.22], [-4.07, 3.31, 9.59], [2.71, 4.92, 10.3], [4.07, 6.52, 11.03], [-5.42, 4.08, 12.36], [4.07, 7.38, 13.09], [2.71, 5.76, 13.83], [-4.07, 3.3, 15.17], [2.71, 4.92, 15.9], [4.07, 6.54, 16.64], [-5.42, 4.08, 17.98], [4.07, 7.38, 18.71], [2.71, 5.76, 19.45], [-4.07, 3.3, 20.79], [2.71, 4.92, 21.52], [4.07, 6.54, 22.26], [-5.42, 4.07, 23.6], [-4.07, 2.46, 24.33], [2.71, 5.76, 25.05], [-4.07, 3.29, 26.43], [2.71, 4.96, 27.01], [4.03, 6.54, 27.92], [-2.71, 4.11, 6.77], [-1.36, 2.54, 7.6], [5.42, 5.82, 8.22], [-1.36, 3.31, 9.59], [5.42, 4.92, 10.3], [-1.35, 1.61, 11.03], [-2.71, 4.08, 12.36], [-1.36, 2.46, 13.09], [5.42, 5.76, 13.83], [-1.36, 3.3, 15.17], [5.42, 4.92, 15.9], [-1.36, 1.62, 16.64], [-2.71, 4.08, 17.98], [-1.36, 2.46, 18.71], [5.42, 5.76, 19.45], [-1.36, 3.3, 20.79], [5.42, 4.92, 21.52], [-1.36, 1.62, 22.26], [-2.71, 4.07, 23.6], [-1.36, 2.45, 24.33], [5.42, 5.76, 25.07], [-1.35, 3.28, 26.45], [5.42, 4.97, 27.04], [-1.35, 1.61, 27.95], [-1.11, 4.02, 51.08], [-2.64, 5.45, 50.03], [-2.64, 5.45, 47.58], [-1.1, 4.02, 46.53], [-2.63, 5.46, 43.39], [-1.1, 4.04, 42.34], [-1.1, 4.04, 39.9], [-2.63, 5.46, 38.84], [-1.1, 4.02, 35.7], [-2.64, 5.45, 34.64], [-2.64, 5.45, 32.19], [-1.1, 4.02, 31.13], [-4.59, 4.73, 51.08], [2.01, 1.23, 50.03], [2.01, 1.24, 47.58], [-4.59, 4.73, 46.53], [2.02, 1.25, 43.39], [-4.58, 4.74, 42.34], [-4.58, 4.74, 39.9], [2.02, 1.25, 38.84], [-4.59, 4.73, 35.7], [2.01, 1.23, 34.64], [2.02, 1.24, 32.18], [-4.59, 4.71, 31.13], [4.7, 6.13, 51.08], [3.17, 7.56, 50.03], [3.17, 7.56, 47.58], [4.7, 6.13, 46.53], [3.18, 7.57, 43.39], [4.71, 6.14, 42.34], [4.71, 6.14, 39.9], [3.18, 7.57, 38.84], [4.71, 6.13, 35.7], [3.17, 7.56, 34.66], [3.18, 7.56, 32.23], [4.71, 6.12, 31.21], [0.06, 0.51, 51.08], [-1.48, 1.94, 50.03], [-1.48, 1.94, 47.58], [0.06, 0.51, 46.53], [-1.47, 1.95, 43.39], [0.07, 0.52, 42.34], [0.07, 0.52, 39.9], [-1.47, 1.95, 38.84], [0.06, 0.51, 35.7], [-1.47, 1.94, 34.65], [-1.46, 1.94, 32.21], [0.06, 0.49, 31.17], [1.22, 6.83, 51.08], [-0.32, 8.26, 50.03], [-0.31, 8.26, 47.58], [1.22, 6.83, 46.53], [-0.3, 8.27, 43.39], [1.23, 6.85, 42.34], [1.23, 6.85, 39.9], [-0.31, 8.27, 38.84], [1.22, 6.83, 35.7], [-0.32, 8.26, 34.67], [-0.33, 8.27, 32.25], [1.21, 6.84, 31.23], [2.38, 3.32, 51.08], [0.85, 4.75, 50.03], [0.85, 4.75, 47.58], [2.38, 3.32, 46.53], [0.86, 4.76, 43.39], [2.39, 3.33, 42.34], [2.39, 3.33, 39.9], [0.85, 4.76, 38.84], [2.38, 3.32, 35.7], [0.85, 4.74, 34.65], [0.84, 4.74, 32.22], [2.39, 3.34, 31.15], [-2.27, 7.54, 51.08], [4.33, 4.04, 50.03], [4.33, 4.05, 47.58], [-2.27, 7.54, 46.53], [4.34, 4.06, 43.39], [-2.26, 7.55, 42.34], [-2.26, 7.55, 39.9], [4.34, 4.06, 38.84], [-2.26, 7.54, 35.7], [4.33, 4.04, 34.67], [4.32, 4.04, 32.24], [-2.27, 7.55, 31.19]], "largest_force_eV_per_A": 0.094}, "notes_on_the_results": {"warnings": ["Alone, the slab of FeP₂ has states deep in its gap, as a face that isn't fully reconstructed does. Its bare levels, the dipole and the work may therefore be far from a real surface's, and so may the line-up where the crystals hardly bond.", "The joined cell has next to no gap in r²SCAN, so the offsets depend on how the states there are filled."]}, "run_times": ["structure search with the learned potential PET-MAD and D3 (228 atoms): 240 s on 16 vCPUs (Intel Xeon).", "r²SCAN+rVV10 potentials and edges of a bulk crystal in our DFT code, 2 runs (6 to 8 atoms): 5 to 7 s each on 16 vCPUs (AMD EPYC).", "HSE06 band edges of a bulk crystal in our DFT code, 2 runs (6 to 8 atoms): 5 to 6 s each on 16 vCPUs (AMD EPYC).", "r²SCAN+rVV10 relaxation of a slab in our DFT code, 3 runs (84 to 228 atoms): 71 to 2,453 s each on 16 vCPUs (Intel Xeon).", "r²SCAN+rVV10 single point of a slab in our DFT code (228 atoms): 489 s on 60 vCPUs (Intel Xeon).", "r²SCAN+rVV10 single point of a slab in our DFT code, 2 runs (84 to 144 atoms): 79 to 275 s each on 16 vCPUs (Intel Xeon)."]}